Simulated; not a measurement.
{"material": "amorphous Mg₅₀Si₅₀ oxynitride with 7% N", "family": "silicate, aluminate and oxynitride glasses", "design": {"Al": 0, "Mg": 50, "Sr": 0, "La": 0, "Y": 0, "Sc": 0, "Ta": 0, "Ti": 0, "nitrogen": 7}, "nominal_atomic_percent": {"Mg": 20.41, "Si": 20.41, "O": 55.03, "N": 4.14}, "method": "One small cell of this glass, which a learned potential quenched from the melt. r²SCAN in the DFT code relaxed the atoms without spin, in a cell whose volume the potential had set, and HSE06 was run on the result. A gap lies between a cell's highest filled and lowest empty levels at Γ, so tail and defect states count. The formation energy is from the elements' crystals and O₂ and N₂ molecules, with no correction. The quench is many orders of magnitude faster than any real melt's, and the glass has no hydrogen or pores, so a deposited film may be denser or lighter. This composition may crystallise, unmix or lose nitrogen when it is really melted.", "check_against_measurements": "None of these values has been checked against measurements.", "atoms_in_the_cell": {"Mg": 17, "N": 4, "O": 45, "Si": 17}, "shows_crystalline_order": false, "formation_energy_ev_per_atom": -2.756, "r2scan_gap_ev": 3.772, "hse06_gap_ev": 4.752, "relaxation": {"converged": true, "steps": 8, "energy_change_ev": -0.114, "largest_force_left_ev_per_angstrom": 0.017}, "structure_from_the_learned_potential": {"cubic_cell_side_angstrom": 10.101, "positions_angstrom": {"Mg": [[7.362, 1.77, 7.942], [4.466, 0.689, 6.249], [3.644, 4.118, 0.93], [9.543, 9.695, 6.568], [6.08, 2.524, 1.775], [5.335, 7.608, 4.989], [1.204, 4.923, 6.016], [2.152, 2.723, 3.504], [7.876, 7.176, 7.176], [7.82, 7.815, 2.705], [4.08, 1.373, 8.9], [2.654, 5.882, 3.478], [2.429, 9.493, 3.675], [8.453, 4.846, 4.312], [6.465, 4.626, 9.427], [2.242, 8.769, 9.526], [9.235, 9.536, 9.752]], "N": [[2.049, 4.303, 2.214], [5.413, 0.685, 2.315], [8.515, 1.575, 6.21], [10.07, 3.615, 0.202]], "O": [[5.354, 4.342, 2.051], [0.507, 1.708, 3.815], [6.557, 8.722, 3.821], [6.932, 3.466, 5.046], [0.656, 9.73, 8.271], [1.019, 1.482, 6.422], [2.793, 1.051, 2.618], [7.909, 1.834, 3.46], [4.318, 2.288, 0.597], [6.009, 8.161, 6.738], [7.335, 3.1, 0.39], [2.874, 5.053, 7.153], [4.524, 4.99, 9.349], [7.335, 6.386, 9.088], [9.872, 3.815, 5.259], [5.128, 4.947, 6.096], [2.819, 7.111, 8.841], [2.132, 7.695, 2.622], [9.267, 1.429, 1.458], [7.698, 5.6, 6.103], [9.739, 7.914, 3.202], [0.634, 8.597, 0.647], [1.105, 9.155, 5.071], [7.992, 8.326, 0.808], [4.228, 9.462, 4.598], [6.81, 3.636, 7.743], [2.083, 4.606, 9.427], [5.826, 8.526, 9.385], [0.153, 6.095, 1.462], [2.813, 3.962, 4.955], [9.401, 3.826, 2.655], [5.91, 6.786, 1.253], [3.108, 0.182, 7.576], [4.616, 6.375, 3.602], [5.782, 0.585, 7.883], [3.475, 10.06, 0.236], [8.006, 9.147, 8.012], [9.189, 7.859, 5.856], [8.834, 1.426, 9.114], [1.857, 2.024, 8.879], [1.133, 6.406, 4.824], [0.264, 3.614, 7.593], [4.113, 2.575, 6.888], [6.069, 0.966, 4.995], [7.255, 5.957, 3.241]], "Si": [[6.811, 7.49, 0.073], [7.404, 1.901, 4.99], [0.503, 4.499, 1.627], [1.032, 3.443, 9.035], [6.651, 4.433, 6.367], [0.685, 7.59, 1.888], [9.418, 2.15, 2.907], [1.649, 0.794, 7.76], [3.799, 4.001, 6.245], [3.949, 0.879, 1.474], [3.193, 5.606, 8.699], [8.818, 2.452, 0.24], [9.899, 2.586, 6.287], [0.296, 7.803, 4.78], [5.767, 5.812, 2.59], [6.347, 9.144, 7.978], [5.574, 9.995, 3.754]]}}, "structure_relaxed_by_dft": {"cubic_cell_side_angstrom": 10.101, "positions_angstrom": {"Mg": [[7.349, 1.788, 7.964], [4.466, 0.679, 6.233], [3.665, 4.109, 0.912], [9.487, 9.697, 6.616], [6.097, 2.537, 1.773], [5.324, 7.646, 4.991], [1.22, 4.896, 5.983], [2.173, 2.737, 3.458], [7.856, 7.183, 7.171], [7.798, 7.843, 2.695], [4.058, 1.303, 8.921], [2.644, 5.9, 3.447], [2.401, 9.518, 3.647], [8.487, 4.87, 4.303], [6.501, 4.664, 9.431], [2.232, 8.728, 9.605], [9.211, 9.52, 9.755]], "N": [[2.069, 4.328, 2.185], [5.445, 0.678, 2.287], [8.513, 1.564, 6.245], [10.078, 3.625, 0.182]], "O": [[5.341, 4.335, 2.098], [0.552, 1.683, 3.777], [6.561, 8.734, 3.841], [6.95, 3.465, 5.065], [0.655, 9.683, 8.261], [1.005, 1.462, 6.437], [2.836, 1.071, 2.615], [7.948, 1.854, 3.488], [4.337, 2.276, 0.574], [5.986, 8.174, 6.749], [7.35, 3.127, 0.393], [2.895, 5.073, 7.139], [4.568, 5.029, 9.356], [7.317, 6.425, 9.073], [9.866, 3.779, 5.255], [5.143, 4.957, 6.082], [2.748, 7.057, 8.903], [2.111, 7.706, 2.617], [9.259, 1.45, 1.466], [7.713, 5.602, 6.1], [9.709, 7.947, 3.204], [0.6, 8.623, 0.671], [1.145, 9.107, 5.071], [7.94, 8.35, 0.801], [4.227, 9.499, 4.574], [6.814, 3.655, 7.75], [2.18, 4.485, 9.42], [5.778, 8.536, 9.392], [0.135, 6.11, 1.479], [2.821, 3.99, 4.93], [9.43, 3.834, 2.649], [5.91, 6.761, 1.252], [3.109, 0.156, 7.552], [4.614, 6.399, 3.609], [5.775, 0.586, 7.89], [3.475, 10.036, 0.256], [7.98, 9.13, 8.039], [9.157, 7.897, 5.852], [8.828, 1.429, 9.125], [1.835, 1.951, 8.885], [1.027, 6.366, 4.789], [0.318, 3.616, 7.577], [4.113, 2.576, 6.832], [6.09, 0.972, 5.0], [7.255, 5.964, 3.252]], "Si": [[6.77, 7.503, 0.072], [7.421, 1.906, 5.009], [0.518, 4.52, 1.608], [1.059, 3.397, 9.031], [6.657, 4.445, 6.364], [0.66, 7.607, 1.905], [9.45, 2.161, 2.914], [1.645, 0.743, 7.75], [3.808, 4.015, 6.22], [3.97, 0.883, 1.467], [3.205, 5.584, 8.703], [8.825, 2.462, 0.252], [9.904, 2.572, 6.304], [0.268, 7.808, 4.784], [5.764, 5.813, 2.606], [6.325, 9.141, 7.996], [5.587, 10.01, 3.739]]}}, "run_times": ["a learned potential's quench at 7 K/ps in LAMMPS, 4 melts to a run, 4 runs (397 to 401 atoms): 4,661 to 5,885 s each on 4 vCPUs (AMD EPYC).", "a learned potential's quench of 6 small cells in LAMMPS (83 atoms): 233 s on 4 vCPUs (AMD EPYC).", "r²SCAN relaxation, 6 runs (79 to 83 atoms): 23 to 38 s each on 16 vCPUs (AMD EPYC).", "r²SCAN single point, 6 runs (79 to 83 atoms): 5 to 12 s each on 16 vCPUs (AMD EPYC, Intel Xeon).", "HSE06 single point, 6 runs (79 to 83 atoms): 13 to 26 s each on 16 vCPUs (AMD EPYC, Intel Xeon)."]}